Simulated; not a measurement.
{"series": "Ordered monolayers: R = undec-10-enyl; bare Al(111); 3.63 molecules per nm²", "what_changes": "the head", "about": "These values are gathered from the members' own records, and the series may have further members that aren't given here. A pair of members is compared in the methods that have both. The methods disagree on it if two put it in opposite orders, each by more than any stated margin, and it's otherwise too close to tell if one is within that margin. Signs are counted likewise. A percentage is null where the mean size is within the margin. Agreement between methods doesn't show that they're right.", "quantities": [{"quantity": "the energy of the equation, per molecule, in eV", "methods_and_checks": ["Plane-wave PAW DFT in VASP 6.6.1, at 0 K with no vibrations. rev-vdW-DF2 relaxed the structures, and r²SCAN+rVV10, optB88-vdW and BEEF-vdW are single points on those. This slab is thin: in single points with six more planes, three layers bound 0.05 to 0.14 eV (3 to 4%) more weakly, and their changes of work function were up to 0.1 eV (8%) more negative. These calculations missed our marks against measured monolayers, as their changes of work function are off by 69 to 87%, mostly too negative, and their energies are unchecked. A second, harder search of 55 random layers found a packing over 0.1 eV lower for 3 of them, by up to 0.3 eV (16%). It moved their changes of work function, which depend strongly on the packing, by about 0.14 eV (12%) on average, and by up to 1.6 eV."], "members": [{"member": "R–COOH → RCOO* + ½ H₂", "rev-vdW-DF2": -2.6, "r²SCAN+rVV10": -2.59, "optB88-vdW": -3.09, "BEEF-vdW": -2.31}, {"member": "R–PO(OH)₂ → RPO₃H* + ½ H₂", "rev-vdW-DF2": -3.33, "r²SCAN+rVV10": -3.34, "optB88-vdW": -3.86, "BEEF-vdW": -2.88}, {"member": "R–SH → RS* + ½ H₂", "rev-vdW-DF2": -2.06, "r²SCAN+rVV10": -2.03, "optB88-vdW": -2.42, "BEEF-vdW": -1.75}], "agreement": {"margin": 0.1, "all methods": {"on_each_member's_sign": {"agree": 3, "disagree": 0}, "on_each_pair's_order": {"agree": 3, "disagree": 0}}, "r²SCAN+rVV10 against rev-vdW-DF2": {"on_each_member's_sign": {"agree": 3, "disagree": 0}, "on_each_pair's_order": {"agree": 3, "disagree": 0}, "mean_difference": 0.01, "mean_absolute_difference_as_percent_of_the_mean_size": 0.6, "mean_absolute_difference_in_changes_between_members_as_percent_of_their_mean_size": 3.1}, "optB88-vdW against rev-vdW-DF2": {"on_each_member's_sign": {"agree": 3, "disagree": 0}, "on_each_pair's_order": {"agree": 3, "disagree": 0}, "mean_difference": -0.46, "mean_absolute_difference_as_percent_of_the_mean_size": 17.3, "mean_absolute_difference_in_changes_between_members_as_percent_of_their_mean_size": 13.4}, "BEEF-vdW against rev-vdW-DF2": {"on_each_member's_sign": {"agree": 3, "disagree": 0}, "on_each_pair's_order": {"agree": 3, "disagree": 0}, "mean_difference": 0.35, "mean_absolute_difference_as_percent_of_the_mean_size": 13.1, "mean_absolute_difference_in_changes_between_members_as_percent_of_their_mean_size": 12.6}}}, {"quantity": "the change of work function, in eV", "methods_and_checks": ["Plane-wave PAW DFT in VASP 6.6.1, at 0 K with no vibrations. rev-vdW-DF2 relaxed the structures, and r²SCAN+rVV10, optB88-vdW and BEEF-vdW are single points on those. This slab is thin: in single points with six more planes, three layers bound 0.05 to 0.14 eV (3 to 4%) more weakly, and their changes of work function were up to 0.1 eV (8%) more negative. These calculations missed our marks against measured monolayers, as their changes of work function are off by 69 to 87%, mostly too negative, and their energies are unchecked. A second, harder search of 55 random layers found a packing over 0.1 eV lower for 3 of them, by up to 0.3 eV (16%). It moved their changes of work function, which depend strongly on the packing, by about 0.14 eV (12%) on average, and by up to 1.6 eV."], "members": [{"member": "R–COOH → RCOO* + ½ H₂", "rev-vdW-DF2": -1.29, "r²SCAN+rVV10": -1.41, "optB88-vdW": -1.26, "BEEF-vdW": -1.23}, {"member": "R–PO(OH)₂ → RPO₃H* + ½ H₂", "rev-vdW-DF2": -1.52, "r²SCAN+rVV10": -1.6, "optB88-vdW": -1.48, "BEEF-vdW": -1.44}, {"member": "R–SH → RS* + ½ H₂", "rev-vdW-DF2": -0.58, "r²SCAN+rVV10": -0.65, "optB88-vdW": -0.53, "BEEF-vdW": -0.51}], "agreement": {"margin": 0.3, "all methods": {"on_each_member's_sign": {"agree": 3, "disagree": 0}, "on_each_pair's_order": {"agree": 2, "disagree": 0, "too_close_to_tell": 1}}, "r²SCAN+rVV10 against rev-vdW-DF2": {"on_each_member's_sign": {"agree": 3, "disagree": 0}, "on_each_pair's_order": {"agree": 2, "disagree": 0, "too_close_to_tell": 1}, "mean_difference": -0.09, "mean_absolute_difference_as_percent_of_the_mean_size": 8.0, "mean_absolute_difference_in_changes_between_members_as_percent_of_their_mean_size": 5.3}, "optB88-vdW against rev-vdW-DF2": {"on_each_member's_sign": {"agree": 3, "disagree": 0}, "on_each_pair's_order": {"agree": 2, "disagree": 0, "too_close_to_tell": 1}, "mean_difference": 0.04, "mean_absolute_difference_as_percent_of_the_mean_size": 3.5, "mean_absolute_difference_in_changes_between_members_as_percent_of_their_mean_size": 2.1}, "BEEF-vdW against rev-vdW-DF2": {"on_each_member's_sign": {"agree": 3, "disagree": 0}, "on_each_pair's_order": {"agree": 2, "disagree": 0, "too_close_to_tell": 1}, "mean_difference": 0.07, "mean_absolute_difference_as_percent_of_the_mean_size": 6.2, "mean_absolute_difference_in_changes_between_members_as_percent_of_their_mean_size": 2.1}}}]}